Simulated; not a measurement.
{"material": "I4₁/amd Mo₂N(100) on Fm-3m BaF₂(111)", "family": "metals on semiconductors and insulators", "design": {"substrate": "BaF2", "film": "Mo2N", "fit": 1}, "method": "One abrupt interface between two stoichiometric slabs in vacuum, at 0 K, with the film strained to the substrate. Indices are on the axes of each space group's standard setting. Each crystal was relaxed beforehand in r²SCAN+rVV10 in VASP. The learned potential PET-MAD ranked its faces and endings, and with D3 chose the arrangement, and but for magnetic metals and some other magnets set the film's thinning and inner displacements and each slab's far face, which DFT holds as they are. r²SCAN+rVV10 in our DFT code (PAW, 480 eV, dipole correction) relaxed up to 6 Å on each side of the interface, and the same atoms of each slab alone, for up to three pairs of endings. The values are those of the pair with the highest work of separation less the cost of its two cuts, which is the potential's less what the bare slabs gain in DFT. Band edges are those of the unstrained bulk crystals in HSE06, plus any spin–orbit shift from r²SCAN in VASP, lined up by the atoms' potentials in each slab's middle, and followed to the interface along any field there.", "check_against_measurements": {"summary": "The barriers were compared with published measurements on 249 pairs, whatever face was measured and with a pair's two barriers related by its measured gap, and were 0.45 eV off for electrons and 0.53 for holes (root mean square), with the largest misses on wide gaps. Their differences between two substrates under one metal beat predicting none, though for electrons only narrowly without the gaps of over 5 eV, but those between two metals on one substrate didn't: they were 0.44 eV off against 0.38, though 70% of those measured at 0.2 eV or more had the right sign. The works were compared with those of 62 pairs, mostly from liquid drops on ceramics or glass and then raised by 28% (the median by which the solid metals' calculated surface energies exceed their liquids' measured surface tensions), and were 0.76 J/m² too high on average, most of all on nitrides, SiC and diamond, and their differences were worse than predicting none (1.04 against 0.54 J/m²). The dipole is unchecked. Where two metals' barriers were calculated to differ by 0.65 eV or more, the measured difference was typically a third of that, so a ranking of metals is the calculation's, and may not hold in real contacts. The 25 electron barriers that were calculated at 0.6 eV or less, with 1.5 eV or more for holes, were 0.5 eV too low on average. About a fifth of the library was added after this comparison: most of its magnets, ordered alloys and semimetals, every crystal of over 24 atoms, and those with Pr, Nd or a noble gas. Eleven electron barriers with those metals, seven of them Cr's, were then 0.77 eV off, or 0.43 without Cr on BN, which was 2.2 eV too low. Three more were stopped unfinished.", "properties": {"electron barrier": {"bar": "missed, with an error in a change of substrate of 0.63 eV, against a bar of 0.40 and 1.31 for predicting no change", "least_change_taken_as_resolved": "0.65 eV"}, "hole barrier": {"bar": "missed, with an error in a change of substrate of 0.80 eV, against a bar of 0.40 and 1.71 for predicting no change", "least_change_taken_as_resolved": "0.8 eV"}}, "failed": {"a barrier's change between two metals on one substrate": "an error of 0.44 eV, against a bar of 0.40 and 0.38 for predicting no change", "work of separation": "an error in a change of 1.04 J/m², against a bar of 0.45 and 0.54 for predicting no change"}}, "known_limit": "Against measurements of liquid metals on crystals with a gap, this method's works of separation did worse than predicting no change. They are those of ideal, clean faces, and can be many times the measured ones, above all on diamond, SiC and nitrides. Our DFT code often warns that a k-mesh, which is shifted off Γ, lacks the crystal's symmetry. For 107 bulk crystals with that warning, the HSE06 gaps were within 0.1 eV of VASP's. Its effect on the slabs is untested.", "warnings": ["Nothing tests how far the two crystals would react in time, or whether this interface could be grown. Other faces, endings or oxygen contents can give very different values."], "substrate": {"formula": "BaF2", "space_group": "Fm-3m", "lattice_lengths_A": [6.155, 6.155, 6.155], "face": "(111)", "cells_in_the_ending": 1, "outer_planes_before_relaxing": "F, Ba at 0.9 Å, F at 1.8 Å", "on_the_relaxed_bare_face": "each element's outermost atom lies at a depth of 0.0 Å for F and 0.8 Å for Ba", "hse06_gap_eV": 8.84, "r2scan_rvv10_gap_without_spin_orbit_coupling_eV": 7.31, "spin_orbit_coupling_included": true, "bare_ionisation_energy_eV": 8.92, "bare_electron_affinity_eV": 0.08}, "film": {"formula": "Mo2N", "space_group": "I4_1/amd", "lattice_lengths_A": [4.255, 4.255, 7.913], "face": "(100)", "cells_in_the_ending": 1, "outer_planes_before_relaxing": "Mo₄N₂, Mo₄N₂ at 2.1 Å", "on_the_relaxed_bare_face": "each element's outermost atom lies at a depth of 0.0 Å for N and 0.3 Å for Mo", "note": "The lattice lengths are the unstrained crystal's, and the bare levels the strained film's.", "bare_work_function_eV": 4.12}, "fit": "1 cell of Mo₂N(100) on 2 of BaF₂(111), with [010] along [10-1], in 32.8 Å² and 72 atoms; the film is strained by +2.3% and −4.7% in the plane and +1.6% along its normal", "values": {"electron_barrier_eV": 2.33, "hole_barrier_eV": 6.51, "work_of_separation_J_per_m2": 0.74, "shortest_distance_across_A": 2.28, "interface_dipole_eV": 1.71}, "standard_errors": {}, "definitions": {"electron_barrier_eV": "The substrate's conduction edge less the Fermi level.", "hole_barrier_eV": "The Fermi level less the substrate's valence edge.", "work_of_separation_J_per_m2": "The energy to part the interface into two relaxed slabs, with the film still strained.", "shortest_distance_across_A": "The shortest distance between an atom of the substrate and one of the film.", "interface_dipole_eV": "How far joining raises the film's levels against the substrate's, from where a common vacuum level puts them."}, "search": ["the learned potential PET-MAD, with D3's dispersion, relaxed 32 placings, and has a work of separation of 0.77 J/m² for this one", "BaF₂ ends, before relaxing and in one cell of its face, in F, Ba at 0.9 Å, F at 1.8 Å", "Mo₂N ends, before relaxing and in one cell of its face, in Mo₄N₂, Mo₄N₂ at 2.1 Å"], "other_endings": [], "bonding": "shortest distance across 2.28 Å (Mo–F, the film's atom first); contacts within 1.17 times their covalent radii and 0.7 Å of both atoms' shortest: Mo–F 6.1 per nm² at 2.28–2.29 Å, N–Ba 3.0 per nm² at 3.04 Å, Mo–Ba 3.0 per nm² at 3.36 Å", "structure": {"cell_A": [[4.352, 0.0, 0.0], [0.0, 7.539, 0.0], [0.0, 0.0, 46.08]], "symbols": "F Ba F F Ba F F Ba F F Ba F F Ba F F Ba F F Ba F F Ba F F Ba F F Ba F F Ba F F Ba F Mo Mo Mo Mo N N Mo Mo Mo Mo N N Mo Mo Mo Mo N N Mo Mo Mo Mo N N Mo Mo Mo Mo N N Mo Mo Mo Mo N N", "substrate_atoms": 36, "positions_from_the_learned_potential_A": [[0.0, 7.54, 6.64], [2.17, 1.25, 7.47], [4.35, 2.51, 8.37], [2.18, 1.26, 10.11], [4.35, 2.51, 11.02], [0.0, 0.0, 11.92], [0.0, 2.51, 13.7], [0.0, 0.0, 14.59], [2.18, 1.26, 15.47], [0.0, 0.0, 17.25], [2.18, 1.26, 18.14], [0.0, 2.51, 19.03], [2.18, 1.26, 20.8], [4.35, 2.52, 21.66], [4.35, 0.02, 22.58], [0.0, 2.58, 24.46], [0.0, 0.02, 25.17], [2.18, 1.01, 26.24], [2.18, 3.77, 6.64], [4.35, 5.02, 7.47], [2.18, 6.28, 8.37], [0.0, 5.03, 10.11], [2.17, 6.28, 11.02], [2.18, 3.77, 11.92], [2.18, 6.28, 13.7], [2.18, 3.77, 14.59], [0.0, 5.03, 15.47], [2.18, 3.77, 17.25], [0.0, 5.03, 18.14], [2.18, 6.28, 19.03], [0.0, 5.03, 20.8], [2.17, 6.27, 21.65], [2.18, 3.75, 22.68], [2.18, 6.24, 24.34], [2.18, 3.8, 25.31], [0.0, 5.22, 26.24], [0.0, 4.11, 39.15], [2.18, 2.1, 39.15], [2.18, 6.12, 39.01], [0.01, 0.09, 39.01], [2.18, 4.18, 39.44], [0.01, 2.02, 39.44], [2.18, 0.53, 37.0], [0.0, 5.69, 37.0], [4.35, 2.3, 37.17], [2.18, 3.92, 37.18], [0.0, 0.24, 37.0], [2.18, 5.98, 37.0], [0.01, 4.2, 34.87], [2.18, 2.02, 34.88], [2.18, 6.08, 34.88], [0.01, 0.14, 34.88], [2.17, 4.05, 34.98], [4.35, 2.17, 34.98], [2.18, 0.42, 32.82], [0.0, 5.8, 32.81], [0.01, 2.29, 32.8], [2.18, 3.91, 32.81], [0.0, 0.27, 32.67], [2.17, 5.94, 32.67], [0.01, 4.3, 30.68], [2.18, 1.9, 30.67], [2.18, 6.09, 30.42], [0.0, 0.13, 30.39], [2.18, 4.02, 30.71], [0.0, 2.19, 30.7], [2.18, 0.52, 28.42], [0.0, 5.66, 28.44], [0.0, 2.31, 28.7], [2.18, 3.89, 28.74], [0.0, 0.32, 28.21], [2.18, 5.86, 28.23]], "relaxed_positions_A": [[0.0, 7.54, 6.64], [2.17, 1.25, 7.47], [4.35, 2.51, 8.37], [2.18, 1.26, 10.11], [4.35, 2.51, 11.02], [0.0, 0.0, 11.92], [0.0, 2.51, 13.7], [0.0, 0.0, 14.59], [2.18, 1.26, 15.47], [0.0, 0.0, 17.25], [2.18, 1.26, 18.14], [0.0, 2.51, 19.03], [2.18, 1.26, 20.8], [4.35, 2.53, 21.71], [4.35, 0.02, 22.56], [0.0, 2.59, 24.42], [0.0, 0.04, 25.19], [2.18, 0.99, 26.18], [2.18, 3.77, 6.64], [4.35, 5.02, 7.47], [2.18, 6.28, 8.37], [0.0, 5.03, 10.11], [2.17, 6.28, 11.02], [2.18, 3.77, 11.92], [2.18, 6.28, 13.7], [2.18, 3.77, 14.59], [0.0, 5.03, 15.47], [2.18, 3.77, 17.25], [0.0, 5.03, 18.14], [2.18, 6.28, 19.03], [0.0, 5.03, 20.8], [2.18, 6.27, 21.69], [2.18, 3.75, 22.63], [2.18, 6.24, 24.32], [2.18, 3.8, 25.34], [0.0, 5.25, 26.18], [0.0, 4.09, 39.15], [2.18, 2.08, 39.16], [2.18, 6.11, 39.01], [0.01, 0.07, 39.01], [2.18, 4.16, 39.45], [0.01, 2.01, 39.45], [2.18, 0.51, 37.01], [0.0, 5.67, 37.01], [4.35, 2.28, 37.18], [2.18, 3.9, 37.18], [0.0, 0.22, 37.01], [2.18, 5.96, 37.01], [0.01, 4.18, 34.88], [2.18, 2.01, 34.88], [2.18, 6.06, 34.89], [0.01, 0.12, 34.88], [2.17, 4.03, 34.98], [4.35, 2.15, 34.98], [2.18, 0.4, 32.8], [0.0, 5.78, 32.79], [0.0, 2.26, 32.82], [2.18, 3.91, 32.83], [0.0, 0.25, 32.65], [2.18, 5.93, 32.66], [0.0, 4.27, 30.68], [2.18, 1.9, 30.67], [2.18, 6.08, 30.45], [0.0, 0.1, 30.43], [2.18, 4.01, 30.68], [0.0, 2.16, 30.65], [2.18, 0.5, 28.41], [0.0, 5.66, 28.42], [0.0, 2.34, 28.66], [2.18, 3.85, 28.7], [0.0, 0.31, 28.22], [2.18, 5.87, 28.24]], "largest_force_eV_per_A": 0.015}, "run_times": ["structure search with the learned potential PET-MAD and D3 (72 atoms): 151 s on 16 vCPUs (AMD EPYC).", "r²SCAN+rVV10 potentials and edges of a bulk crystal in our DFT code (3 atoms): 10 s on 16 vCPUs (AMD EPYC).", "HSE06 band edges of a bulk crystal in our DFT code (3 atoms): 6 s on 16 vCPUs (AMD EPYC).", "r²SCAN+rVV10 relaxation of a slab in our DFT code, 3 runs (36 to 72 atoms): 21 to 156 s each on 16 vCPUs (Intel Xeon).", "r²SCAN+rVV10 single point of a slab in our DFT code, 3 runs (36 to 72 atoms): 44 to 412 s each on 16 vCPUs (Intel Xeon)."]}